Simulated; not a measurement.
{"formula": "CaAuGa", "space_group": "Imm2", "property": "plasma frequency and Fermi velocity", "method": {"name": "r²SCAN", "program": "The DFT code and BoltzTraP2 26.3.1", "known_error": "In our tests on 28 metals, its plasma frequencies missed the measured ones by 13% in the median and were mostly too high, most of all in the magnets Fe and FeSn, at 1.7 and 2.6 times the measured."}, "notes": ["BoltzTraP2 interpolated the bands from 698 irreducible k-points. The sums over the Fermi surface are at 300 K, without spin–orbit coupling. The plasma frequency is Drude's, unscreened. All electrons are taken to have one mean free path λ, which isn't calculated. Correlations that make electrons heavier are left out."], "structure": {"cell": {"a": 4.523, "b": 7.376, "c": 7.679}, "sites": [["Ca", "2a", 0, 0, 0], ["Ca", "2b", 0, 0.5, 0.0925], ["Au", "4d", 0, 0.2123, 0.3841], ["Ga", "4d", 0, 0.3162, 0.7132]], "relaxed_in": "r²SCAN", "starting_structure": "a guess, made by putting other elements into another crystal's structure, and relaxing or resizing it with learned potentials"}, "values": {"plasma_frequency_eV": 4.05, "rms_fermi_velocity_1e5_m_per_s": 5.41, "resistivity_times_mean_free_path_1e-16_ohm_m2": 19.0, "lowest_plasma_frequency_eV": 2.55, "highest_plasma_frequency_eV": 5.22, "resistivity_times_mean_free_path_along_best_axis_1e-16_ohm_m2": 13.0, "resistivity_times_mean_free_path_along_worst_axis_1e-16_ohm_m2": 39.4}, "ground_state": {"method": "r²SCAN", "program": "dft", "energy_above_hull_meV_per_atom": 0, "magnetic_order": "none"}, "notes_on_the_results": {"notes": ["The plasma frequency is 5.22 eV along a, 3.94 along c and 2.55 along b, with a root mean square of 4.05. On their own k-mesh, these sums have 0.46 states per eV and atom at the Fermi level.", "The resistivity times λ is 13.0 × 10⁻¹⁶ Ω m² along a, 18.0 along c and 39.4 along b, with a harmonic mean of 19.0."]}, "run_times": {"this_property": ["r²SCAN single point with band energies (6 atoms, 360 k-points, bands at 106 k-points): 22 s on 4 vCPUs (AMD EPYC).", "r²SCAN single point with band energies, 4 runs (6 atoms, 360 k-points): from 15 s (bands at 320 k-points) to 18 s (bands at 317 k-points) on 16 vCPUs, summing to 66 s.", "BoltzTraP2, band interpolation and Boltzmann transport, 3 runs (6 atoms, 4 bands): from 9 s (317 irreducible k-points) to 10 s (698 irreducible k-points) on 4 vCPUs (AMD EPYC), summing to 29 s.", "Together these used 21 vCPU-minutes."]}}